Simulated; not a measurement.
{"material": "P-62m NaO(10-10) on Fm-3m LiI(100)", "family": "junctions of semiconductors and insulators", "design": {"substrate": "LiI", "film": "NaO", "fit": 1}, "method": "One abrupt interface between two stoichiometric slabs in vacuum, at 0 K, with the film strained to the substrate. Indices are on the axes of each space group's standard setting. Each crystal was relaxed beforehand in r²SCAN+rVV10 in VASP. The learned potential PET-MAD ranked its faces and endings, and with D3 chose the arrangement, and but for magnetic metals and some other magnets set the film's thinning and inner displacements and each slab's far face, which DFT holds as they are. r²SCAN+rVV10 in our DFT code (PAW, 480 eV, dipole correction) relaxed up to 6 Å on each side of the interface, and the same atoms of each slab alone, for up to three pairs of endings. The values are those of the pair with the highest work of separation less the cost of its two cuts, which is the potential's less what the bare slabs gain in DFT. Band edges are those of the unstrained bulk crystals in HSE06, plus any spin–orbit shift from r²SCAN in VASP, lined up by the atoms' potentials in each slab's middle, and followed to the interface along any field there.", "check_against_measurements": {"summary": "The valence offsets were compared with published measurements on 103 pairs, whatever face was measured, and the conduction offsets on 40, many of them derived from measured gaps. They were 0.91 and 0.93 eV off (root mean square). Half of the valence offsets were within 0.38 eV, but 19 missed by over 1 eV, and the worst by 3.9 eV. Sorted afterwards, those with a face that is said to be made neutral by a partly filled plane, or with a warning of a field, did no better than predicting no change, and those with a gap of over 6 eV were about 1.2 eV off. The work and the dipole are unchecked. About a fifth of the library was added after this comparison: most of its magnets, ordered alloys and semimetals, every crystal of over 24 atoms, and those with Pr, Nd or a noble gas.", "properties": {"valence offset": {"bar": "missed, with a mean error in a change of 0.92 eV, against a bar of 0.35 and 1.76 for predicting no change", "least_change_taken_as_resolved": "0.95 eV"}, "conduction offset": {"bar": "missed, with a mean error in a change of 0.70 eV, against a bar of 0.35 and 1.42 for predicting no change", "least_change_taken_as_resolved": "0.95 eV"}}}, "known_limit": "Our DFT code often warns that a k-mesh, which is shifted off Γ, lacks the crystal's symmetry. For 107 bulk crystals with that warning, the HSE06 gaps were within 0.1 eV of VASP's. Its effect on the slabs is untested.", "warnings": ["Nothing tests how far the two crystals would react in time, or whether this interface could be grown. Other faces, endings or oxygen contents can give very different values."], "caution": "Some of these results are doubtful; see the notes after them.", "substrate": {"formula": "LiI", "space_group": "Fm-3m", "lattice_lengths_A": [5.97, 5.97, 5.97], "face": "(100)", "cells_in_the_ending": 1, "outer_planes_before_relaxing": "LiI, LiI at 3.0 Å", "on_the_relaxed_bare_face": "each element's outermost atom lies at a depth of 0.0 Å for I and 0.3 Å for Li", "hse06_gap_eV": 4.96, "r2scan_rvv10_gap_without_spin_orbit_coupling_eV": 4.96, "spin_orbit_coupling_included": true, "bare_ionisation_energy_eV": 6.11, "bare_electron_affinity_eV": 1.15}, "film": {"formula": "NaO", "space_group": "P-62m", "lattice_lengths_A": [6.106, 6.106, 4.4], "face": "(10-10)", "cells_in_the_ending": 1, "outer_planes_before_relaxing": "NaO₂, Na at 0.3 Å, Na₂O₂ at 1.9 Å", "on_the_relaxed_bare_face": "each element's outermost atom lies at a depth of 0.0 Å for Na and 0.2 Å for O", "note": "The lattice lengths are the unstrained crystal's, and the bare levels the strained film's.", "hse06_gap_eV": 3.98, "r2scan_rvv10_gap_without_spin_orbit_coupling_eV": 2.45, "spin_orbit_coupling_included": false, "bare_ionisation_energy_eV": 4.34, "bare_electron_affinity_eV": 0.36}, "fit": "2 cells of NaO(10-10) on 3 of LiI(100), with [0001] along [011], in 53.5 Å² and 138 atoms; the film is strained by +3.7% and −4.1% in the plane and +0.1% along its normal", "values": {"valence_offset_eV": -0.09, "conduction_offset_eV": -1.08, "work_of_separation_J_per_m2": 1.02, "shortest_distance_across_A": 1.85, "interface_dipole_eV": -1.87, "alignment": "between types I and II, as the two valence edges are nearly level"}, "standard_errors": {}, "definitions": {"valence_offset_eV": "The film's valence edge less the substrate's.", "conduction_offset_eV": "The film's conduction edge less the substrate's.", "work_of_separation_J_per_m2": "The energy to part the interface into two relaxed slabs, with the film still strained.", "shortest_distance_across_A": "The shortest distance between an atom of the substrate and one of the film.", "interface_dipole_eV": "How far joining raises the film's levels against the substrate's, from where a common vacuum level puts them."}, "search": ["the learned potential PET-MAD, with D3's dispersion, relaxed 32 placings, and has a work of separation of 1.14 J/m² for this one", "LiI ends, before relaxing and in one cell of its face, in LiI, LiI at 3.0 Å", "NaO ends, before relaxing and in one cell of its face, in NaO₂, Na at 0.3 Å, Na₂O₂ at 1.9 Å"], "other_endings": [], "bonding": "shortest distance across 1.85 Å (O–Li, the film's atom first); contacts within 1.17 times their covalent radii and 0.7 Å of both atoms' shortest: O–Li 7.5 per nm² at 1.85–1.88 Å, Na–I 13.1 per nm² at 2.94–3.35 Å", "structure": {"cell_A": [[4.222, 0.0, 0.0], [0.0, 12.665, 0.0], [0.0, 0.0, 53.76]], "symbols": "Li I Li I Li I Li I Li I Li I Li I Li I Li I Li I Li I Li I Li I Li I Li I Li I Li I Li I Li I Li I Li I Na O O Na Na Na O O Na O O Na Na O O Na Na Na O O Na O O Na Na O O Na Na Na O O Na O O Na Na O O Na Na Na O O Na O O Na Na O O Na Na Na O O Na O O Na Na O O Na Na Na O O Na O O Na Na O O Na Na Na O O Na O O Na Na O O Na Na Na O O Na O O Na", "substrate_atoms": 42, "positions_from_the_learned_potential_A": [[0.01, 0.0, 6.86], [2.12, 2.11, 6.6], [2.12, 2.12, 9.53], [0.0, 12.66, 9.66], [0.0, -0.0, 12.58], [2.11, 2.11, 12.58], [2.11, 2.11, 15.56], [0.0, 0.0, 15.56], [0.0, -0.0, 18.55], [2.11, 2.11, 18.55], [2.11, 2.26, 21.35], [4.21, 0.1, 21.46], [4.17, 12.54, 24.11], [2.11, 1.7, 25.23], [0.01, 4.22, 6.86], [2.12, 6.33, 6.6], [2.12, 6.34, 9.53], [0.0, 4.22, 9.66], [0.0, 4.22, 12.58], [2.11, 6.33, 12.58], [2.11, 6.33, 15.56], [-0.0, 4.22, 15.56], [0.0, 4.22, 18.55], [2.11, 6.33, 18.55], [2.1, 6.33, 21.42], [4.22, 4.21, 21.71], [4.13, 3.93, 26.1], [4.14, 6.63, 25.35], [0.01, 8.44, 6.86], [2.12, 10.55, 6.6], [2.12, 10.56, 9.53], [0.0, 8.44, 9.66], [0.0, 8.44, 12.58], [2.11, 10.55, 12.58], [2.11, 10.55, 15.56], [-0.0, 8.44, 15.56], [0.0, 8.44, 18.55], [2.11, 10.55, 18.55], [2.1, 10.32, 21.47], [4.21, 8.39, 21.47], [4.17, 9.71, 26.05], [2.06, 10.54, 24.37], [2.05, 2.25, 47.16], [3.4, 0.57, 46.93], [0.68, 0.58, 46.95], [4.16, 4.86, 46.98], [4.16, 1.81, 45.25], [2.04, 6.0, 45.31], [2.81, 3.71, 45.44], [1.28, 3.71, 45.43], [4.16, 4.7, 43.74], [3.39, 6.87, 43.53], [0.7, 6.87, 43.53], [2.05, 2.57, 43.42], [2.05, 5.74, 41.95], [3.39, 3.72, 41.79], [0.7, 3.71, 41.8], [4.16, 1.53, 41.65], [4.16, 4.97, 40.03], [2.05, 2.83, 40.03], [2.81, 0.56, 40.03], [1.28, 0.56, 40.03], [4.16, 1.54, 38.42], [3.39, 3.72, 38.27], [0.7, 3.71, 38.27], [2.05, 5.75, 38.12], [2.05, 2.58, 36.65], [3.39, 0.55, 36.5], [0.7, 0.55, 36.5], [4.16, 4.7, 36.35], [4.16, 1.8, 34.74], [2.05, 6.0, 34.74], [2.81, 3.72, 34.74], [1.28, 3.72, 34.74], [4.16, 4.7, 33.13], [3.39, 6.88, 32.97], [0.7, 6.88, 32.98], [2.05, 2.58, 32.82], [2.05, 5.73, 31.37], [3.39, 3.69, 31.23], [0.7, 3.7, 31.22], [4.16, 1.53, 31.02], [4.16, 5.02, 29.52], [2.04, 2.83, 29.41], [2.8, 6.9, 29.47], [1.29, 6.89, 29.47], [4.16, 1.64, 27.73], [3.4, 3.8, 27.81], [0.68, 3.8, 27.79], [2.04, 5.64, 27.49], [2.05, 8.58, 47.16], [3.4, 6.9, 46.93], [0.68, 6.91, 46.95], [4.16, 11.19, 46.98], [4.16, 8.14, 45.25], [2.04, 12.33, 45.31], [2.81, 10.05, 45.44], [1.28, 10.04, 45.43], [4.16, 11.03, 43.74], [3.39, 0.54, 43.53], [0.7, 0.54, 43.53], [2.05, 8.91, 43.42], [2.05, 12.08, 41.95], [3.39, 10.05, 41.79], [0.7, 10.05, 41.8], [4.16, 7.87, 41.65], [4.16, 11.3, 40.03], [2.05, 9.16, 40.03], [2.81, 6.89, 40.03], [1.28, 6.89, 40.03], [4.16, 7.87, 38.42], [3.39, 10.05, 38.27], [0.7, 10.05, 38.27], [2.05, 12.08, 38.12], [2.05, 8.91, 36.65], [3.39, 6.88, 36.5], [0.7, 6.88, 36.5], [4.16, 11.03, 36.35], [4.16, 8.13, 34.74], [2.05, 12.33, 34.74], [2.81, 10.06, 34.74], [1.28, 10.05, 34.74], [4.16, 11.03, 33.13], [3.39, 0.55, 32.97], [0.7, 0.55, 32.98], [2.05, 8.91, 32.82], [2.05, 12.09, 31.33], [3.39, 10.06, 31.22], [0.7, 10.06, 31.21], [4.16, 7.88, 31.08], [4.16, 11.32, 29.46], [2.05, 9.17, 29.46], [2.81, 0.54, 29.32], [1.29, 0.54, 29.33], [4.16, 7.9, 27.98], [3.41, 10.02, 27.76], [0.7, 10.03, 27.75], [2.06, 11.84, 27.42]], "relaxed_positions_A": [[0.01, 0.0, 6.86], [2.12, 2.11, 6.6], [2.12, 2.12, 9.53], [0.0, 12.66, 9.66], [0.0, 0.0, 12.58], [2.11, 2.11, 12.58], [2.11, 2.11, 15.56], [0.0, 0.0, 15.56], [0.0, 0.0, 18.55], [2.11, 2.11, 18.55], [2.11, 2.24, 21.4], [4.21, 0.09, 21.47], [4.18, 12.56, 24.15], [2.1, 1.69, 25.23], [0.01, 4.22, 6.86], [2.12, 6.33, 6.6], [2.12, 6.34, 9.53], [0.0, 4.22, 9.66], [0.0, 4.22, 12.58], [2.11, 6.33, 12.58], [2.11, 6.33, 15.56], [0.0, 4.22, 15.56], [0.0, 4.22, 18.55], [2.11, 6.33, 18.55], [2.1, 6.34, 21.44], [4.22, 4.22, 21.68], [4.14, 3.97, 26.12], [4.15, 6.64, 25.35], [0.01, 8.44, 6.86], [2.12, 10.55, 6.6], [2.12, 10.56, 9.53], [0.0, 8.44, 9.66], [0.0, 8.44, 12.58], [2.11, 10.55, 12.58], [2.11, 10.55, 15.56], [0.0, 8.44, 15.56], [0.0, 8.44, 18.55], [2.11, 10.55, 18.55], [2.1, 10.35, 21.49], [4.21, 8.39, 21.46], [4.17, 9.7, 26.07], [2.07, 10.52, 24.37], [2.05, 2.24, 47.18], [3.4, 0.56, 46.95], [0.69, 0.57, 46.96], [4.16, 4.85, 46.99], [4.16, 1.8, 45.26], [2.05, 5.99, 45.33], [2.81, 3.71, 45.45], [1.29, 3.7, 45.45], [4.16, 4.69, 43.75], [3.4, 6.86, 43.54], [0.7, 6.86, 43.55], [2.05, 2.57, 43.43], [2.05, 5.74, 41.96], [3.39, 3.71, 41.81], [0.71, 3.71, 41.81], [4.16, 1.53, 41.66], [4.16, 4.96, 40.05], [2.05, 2.82, 40.05], [2.81, 0.55, 40.05], [1.29, 0.55, 40.05], [4.16, 1.53, 38.44], [3.39, 3.71, 38.28], [0.71, 3.71, 38.29], [2.05, 5.74, 38.13], [2.05, 2.57, 36.67], [3.39, 0.54, 36.52], [0.71, 0.54, 36.52], [4.16, 4.69, 36.37], [4.16, 1.79, 34.75], [2.05, 5.99, 34.75], [2.81, 3.72, 34.75], [1.29, 3.71, 34.76], [4.16, 4.69, 33.14], [3.39, 6.87, 32.99], [0.71, 6.87, 32.99], [2.05, 2.57, 32.84], [2.05, 5.72, 31.39], [3.39, 3.69, 31.24], [0.7, 3.69, 31.24], [4.16, 1.52, 31.02], [4.16, 5.01, 29.53], [2.05, 2.84, 29.42], [2.8, 6.89, 29.48], [1.3, 6.89, 29.48], [4.16, 1.65, 27.75], [3.4, 3.8, 27.81], [0.69, 3.79, 27.79], [2.04, 5.64, 27.51], [2.05, 8.58, 47.18], [3.4, 6.9, 46.95], [0.69, 6.9, 46.96], [4.16, 11.18, 46.99], [4.16, 8.14, 45.26], [2.05, 12.32, 45.33], [2.81, 10.04, 45.45], [1.29, 10.03, 45.45], [4.16, 11.02, 43.75], [3.4, 0.53, 43.54], [0.7, 0.53, 43.55], [2.05, 8.9, 43.43], [2.05, 12.07, 41.96], [3.39, 10.04, 41.81], [0.71, 10.04, 41.81], [4.16, 7.86, 41.66], [4.16, 11.29, 40.05], [2.05, 9.16, 40.05], [2.81, 6.88, 40.05], [1.29, 6.88, 40.05], [4.16, 7.86, 38.44], [3.39, 10.04, 38.28], [0.71, 10.04, 38.29], [2.05, 12.07, 38.13], [2.05, 8.9, 36.67], [3.39, 6.87, 36.52], [0.71, 6.87, 36.52], [4.16, 11.02, 36.37], [4.16, 8.12, 34.75], [2.05, 12.32, 34.75], [2.81, 10.05, 34.75], [1.29, 10.05, 34.76], [4.16, 11.03, 33.14], [3.39, 0.54, 32.99], [0.71, 0.54, 32.99], [2.05, 8.9, 32.84], [2.05, 12.08, 31.34], [3.4, 10.06, 31.22], [0.7, 10.06, 31.22], [4.16, 7.87, 31.09], [4.16, 11.32, 29.47], [2.05, 9.18, 29.47], [2.81, 0.54, 29.33], [1.29, 0.54, 29.33], [4.16, 7.9, 28.0], [3.4, 10.03, 27.75], [0.7, 10.03, 27.75], [2.06, 11.84, 27.44]], "largest_force_eV_per_A": 0.039}, "notes_on_the_results": {"warnings": ["The joined cell has rearranged, moving an atom of I in LiI by 2.2 Å, and another search could end elsewhere.", "The crystals have begun to react or mix, and the values include that. These atoms have lost at least half of their shortest bonds to their own crystal, and are bonded to the other: 1 I of LiI (from Li to Na)."]}, "run_times": ["structure search with the learned potential PET-MAD and D3 (138 atoms): 315 s on 16 vCPUs (AMD EPYC).", "r²SCAN+rVV10 potentials and edges of a bulk crystal in our DFT code, 2 runs (2 to 12 atoms): 4 to 7 s each on 16 vCPUs (AMD EPYC).", "HSE06 band edges of a bulk crystal in our DFT code, 2 runs (2 to 12 atoms): 6 to 8 s each on 16 vCPUs (AMD EPYC).", "r²SCAN+rVV10 relaxation of a slab in our DFT code, 3 runs (42 to 138 atoms): 28 to 264 s each on 16 vCPUs (AMD EPYC).", "r²SCAN+rVV10 single point of a slab in our DFT code, 3 runs (42 to 138 atoms): 24 to 158 s each on 16 vCPUs (AMD EPYC)."]}